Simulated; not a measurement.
{"formula": "Rb3TaF8", "space_group": "P6_3mc", "property": "orbital make-up of the electronic states", "method": {"name": "r²SCAN, with Löwdin's projections of the states", "program": "our DFT code", "known_error": "In our tests on 61 crystals, our DFT code and VASP agreed within 0.05 eV on a centre and 1 point on a share nine times in ten, but another choice of orbitals often changes a share by 10 to 60% of itself, and typically moves a centre by 0.1 eV, or by 0.3 for an early metal's d and 0.7 for a metal's p."}, "notes": ["Our DFT code projects the states on free atoms' orbitals, made orthogonal by Löwdin's method, and our own script averages over energy, so counts and shares are approximate.", "A shell's centre is the mean energy of the middle 80% of its filled states, over all its element's atoms, and its marks are the means around their 10% and 90% points. Its count includes its share of the bonds, so a formally empty shell has one too.", "What a shell has below the lowest energy that is counted, as in the 2s bands of N, O and F, is left out, so its count can be short.", "Energies are from the valence-band top, and states are counted down to −12 eV, or −17 for Rb 4p. A shell may have gaps between its marks, so its centre is a mean and needn't be a level. Weight in a distant band can pull a mark far out, and the centre too.", "The shares of the highest filled and the lowest empty state are means over any states that are degenerate with them. Those within 0.3 eV can differ, since a flatter band nearby can outweigh that state.", "The rest of the states lies in shells that aren't named, such as most elements' outer s, or in no orbital, as between the atoms. Most metals' empty p shells aren't projected on, so their neighbours' counts and shares take in part of that weight.", "These states are calculated without spin–orbit coupling, which would split Rb 4p and Ta 5d.", "The remaining notes are on the crystal's structure and ground state.", "The gap of a halide in r²SCAN is typically 25 to 35% too narrow, by our tests."], "caution": "The crystal's structure or ground state is in some doubt; see the notes after the results.", "structure": {"cell": {"a": 8.55, "c": 6.547}, "sites": [["Rb", "6c", 0.1564, 0.8436, 0], ["Ta", "2b", "1/3", "2/3", 0.4957], ["F", "2a", 0, 0, 0.2549], ["F", "2b", "1/3", "2/3", 0.796], ["F", "6c", 0.2057, 0.7943, 0.571], ["F", "6c", 0.4343, 0.5657, 0.2997]], "relaxed_in": "r²SCAN", "starting_structure": "a guess, made by putting other elements into another crystal's structure, and relaxing or resizing it with learned potentials"}, "values": {"filled_shells": {"Rb 4p": {"electrons_per_atom": 6.0, "centre_eV": -8.03, "lower_mark_eV": -8.3, "upper_mark_eV": -7.5}, "Ta 5d": {"electrons_per_atom": 2.0, "centre_eV": -5.21, "lower_mark_eV": -5.4, "upper_mark_eV": -5.0}, "F 2p": {"electrons_per_atom": 5.6, "centre_eV": -3.24, "lower_mark_eV": -5.3, "upper_mark_eV": -0.9}}, "shares_within_0.3_eV_of_the_valence_band_top_percent": {"F 2p": 98, "the rest": 2}, "shares_within_0.3_eV_of_the_conduction_band_bottom_percent": {"Ta 5d": 74, "F 2p": 20, "the rest": 6}, "shares_of_the_highest_filled_state_percent": {"F 2p": 99, "the rest": 1}, "shares_of_the_lowest_empty_state_percent": {"Ta 5d": 74, "F 2p": 20, "the rest": 6}}, "ground_state": {"method": "r²SCAN", "program": "our DFT code", "energy_above_hull_meV_per_atom": 0, "magnetic_order": "none"}, "notes_on_the_results": {"notes": ["The highest energy at which Rb 4p holds most of the states is −7.77 eV, and the next band begins 2.25 eV above that.", "The remaining notes are on the crystal's structure and ground state.", "Learned potentials relaxed some other structures of this formula and put them higher, and DFT didn't calculate them, so one may still be lower."]}, "run_times": {"this_property": ["Our DFT code, r²SCAN single point with density of states (24 atoms, 4×4×4 k-mesh, 576-point k-mesh for the density of states): 50 s on 16 vCPUs (Intel Xeon)."]}}